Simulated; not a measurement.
{"property": "energy of slip along a plane", "host": "IrAl", "host_structure": "B2", "slip": "slip by 1/2[1 -1 1] on (1 1 0)", "condition": "+3% of normal strain", "series": ["The slip by 1/2[1 -1 1] on (1 1 0) in B2 IrAl, by normal strain"], "definition": "It's the generalised stacking-fault energy: the excess over the perfect crystal, for each unit of area, as the crystal above a plane slips on that below. Its highest value is the unstable fault energy, and isn't a dislocation's Peierls barrier. On the straight path the atoms and the cell relax only along the normal. No atom relaxes along the vector, and the plane keeps its smallest cell, so a lower route may exist. The strain lies along the normal, with the plane's lattice held. Every functional's energy is at r²SCAN's constant normal stress, and counts the work done against that, which is most of the strain's effect, so their agreement on it says little.", "method": "r²SCAN, with plane waves and PAW, in a leaning periodic cell of 20 atoms with no vacuum, and one slip plane in its 22 Å. The learned potential PET-MAD mapped 99 shifts, up to 0.9 Å to either side of the straight path, in the unstrained neutral crystal. It found no route over 4% lower, and r²SCAN's top fell by under 2% when it was shaken and freed sideways. The plane waves faded out smoothly about a cutoff of 570 eV, with Gaussian smearing of 0.2 eV, and energies are taken to zero width. It was relaxed on 11×8×2 (generalised) k-points, and its energy is on 19×13×2 (generalised). The DFT code's search for lower electronic states ran on each final structure, and included magnetic ones. PBEsol, RPBE and LDA repeated the highest points and the end as single points on r²SCAN's structures, at 330, 330 and 330 eV. The structures were scaled by 0.999 for PBEsol, 1.013 for RPBE and 0.992 for LDA, which brings the pure host to that functional's own volume. There is no spin–orbit coupling, and no vibration or temperature. Neighbours are listed out to 3.16 Å, or to 1.22 times the nearest one's distance if that is more.", "known_errors": "The energy of slip hasn't been checked against measurements. Cells half as long again moved six curves' tops by 0.3% on average. A search on a wider grid, with about four times the points, found no lower unbroken path for any of 20 curves drawn at random. The effect of strain or of carriers hasn't been checked against measurements.", "geometry_r2SCAN": {"vector_in_the_printed_cells_ang": [-1.497, -2.117, 0.0], "its_length_ang": 2.593, "gap_between_the_atomic_planes_ang": 2.18}, "straight_path": {"highest_energy_mJ_per_m2": {"r2SCAN": 1014, "PBEsol": 950, "RPBE": 779, "LDA": 984}, "agreement": "The methods agree on the sign. They span 235, or 25% of their mean size.", "its_share_of_the_vector": 1.0, "remark": "The energy rises to the end, so no barrier holds the fault there.", "steepest_slope_r2SCAN_GPa": 7.84, "curve_r2SCAN": {"share_of_the_vector": [0.1, 0.2, 0.3, 0.4, 0.5, 0.6, 0.7, 0.8, 0.9, 1.0], "energy_mJ_per_m2": [124, 320, 489, 623, 711, 773, 844, 924, 989, 1014], "restoring_stress_GPa": [7.84, 7.36, 6.01, 4.42, 2.77, 2.4, 2.91, 2.87, 1.73, 0.0], "expansion_along_the_normal_ang": [0.04, 0.13, 0.22, 0.29, 0.33, 0.35, 0.37, 0.4, 0.43, 0.44], "shortest_distance_across_the_plane_ang": ["Al–Ir 2.60", "Ir–Al 2.63", "Ir–Al 2.68", "Al–Al 2.71", "Al–Al 2.70", "Al–Al 2.71", "Al–Al 2.74", "Al–Al 2.80", "Al–Al 2.88", "Al–Al 2.96"]}, "at_the_highest_point_r2SCAN": {"on_the_coarser_mesh_mJ_per_m2": 1041, "nearest_inequivalent_atoms": [{"element": "Al", "height_ang": -3.49, "neighbours_ang": "2 Ir at 2.557, 4 Ir at 2.595, 2 Ir at 2.709, 2 Al at 2.994, 2 Al at 3.028, 2 Al at 3.072", "bader_charge_e": 2.31}, {"element": "Ir", "height_ang": -1.41, "neighbours_ang": "2 Al at 2.557, 4 Al at 2.594, 2 Ir at 2.994, 2 Ir at 3.043, 2 Ir at 3.119", "bader_charge_e": -2.28}, {"element": "Al", "height_ang": -1.32, "neighbours_ang": "4 Ir at 2.594, 2 Ir at 2.726, 2 Al at 2.959, 2 Al at 2.994, 2 Al at 3.028", "bader_charge_e": 2.01}, {"element": "Al", "height_ang": 1.23, "neighbours_ang": "4 Ir at 2.594, 2 Ir at 2.726, 2 Al at 2.959, 2 Al at 2.994, 2 Al at 3.028", "bader_charge_e": 2.01}, {"element": "Ir", "height_ang": 1.32, "neighbours_ang": "2 Al at 2.557, 4 Al at 2.594, 2 Ir at 2.994, 2 Ir at 3.043, 2 Ir at 3.119", "bader_charge_e": -2.28}, {"element": "Al", "height_ang": 3.4, "neighbours_ang": "2 Ir at 2.557, 4 Ir at 2.595, 2 Ir at 2.709, 2 Al at 2.994, 2 Al at 3.028, 2 Al at 3.072", "bader_charge_e": 2.31}], "cell_ang": [[2.994, 0.0, 0.0], [0.0, 4.234, 0.0], [-1.497, -2.117, 22.244]], "atoms_ang": ["Ir 0.000 2.117 0.865", "Al 1.497 0.000 0.870", "Ir 0.000 0.000 3.032", "Al 1.497 2.117 3.058", "Ir 0.000 2.117 5.203", "Al 1.497 0.000 5.235", "Ir 0.000 0.000 7.347", "Al 1.497 2.117 7.460", "Ir 0.000 2.117 9.534", "Al 1.497 0.000 9.625", "Ir 1.497 2.117 12.270", "Al 0.000 0.000 12.178", "Ir 1.497 0.000 14.456", "Al 0.000 2.117 14.343", "Ir 1.497 2.117 16.601", "Al 0.000 0.000 16.569", "Ir 1.497 0.000 18.771", "Al 0.000 2.117 18.746", "Ir 1.497 2.117 20.938", "Al 0.000 0.000 20.934"]}}, "energy_at_the_straight_path's_end_mJ_per_m2": {"r2SCAN": 1014, "PBEsol": 950, "RPBE": 779, "LDA": 984}, "perfect_crystal_r2SCAN": {"space_group": "Pm-3m (221)", "unstrained_cell_to_which_the_indices_refer": {"a_ang": 2.994, "b_ang": 2.994, "c_ang": 2.994, "alpha": 90.0, "beta": 90.0, "gamma": 90.0}, "bulk_modulus_at_fixed_shape_and_sites_GPa": 250, "stress_xx_yy_zz_GPa_tension_positive": [4.8, 3.8, 11.4], "atoms": [{"element": "Ir", "neighbours_ang": "4 Al at 2.593, 4 Al at 2.645, 2 Ir at 2.994, 4 Ir at 3.039", "bader_charge_e": -2.31}, {"element": "Al", "neighbours_ang": "4 Ir at 2.593, 4 Ir at 2.645, 2 Al at 2.994, 4 Al at 3.039", "bader_charge_e": 2.31}]}, "run_times": ["r²SCAN relaxation of the perfect crystal, in the DFT code (2 atoms): 17 s on 8 vCPUs (AMD EPYC).", "a search of paths of slip on the learned potential PET-MAD (12 atoms): 20 s on 16 vCPUs (Intel Xeon).", "r²SCAN single points of the perfect crystal, in the DFT code (20 atoms): 231 s on 8 vCPUs (Intel Xeon).", "r²SCAN relaxations and single points along a slip, in the DFT code, 2 runs (20 atoms): 575 to 2,357 s each on 16 vCPUs (AMD EPYC, Intel Xeon 6975P-C).", "PBEsol search for the perfect crystal's volume, in the DFT code (2 atoms): 5 s on 8 vCPUs (AMD EPYC).", "PBEsol single points on r²SCAN's structures, in the DFT code (20 atoms): 135 s on 16 vCPUs (Intel Xeon).", "RPBE search for the perfect crystal's volume, in the DFT code (2 atoms): 6 s on 8 vCPUs (AMD EPYC).", "RPBE single points on r²SCAN's structures, in the DFT code (20 atoms): 111 s on 16 vCPUs (AMD EPYC).", "LDA search for the perfect crystal's volume, in the DFT code (2 atoms): 5 s on 8 vCPUs (AMD EPYC).", "LDA single points on r²SCAN's structures, in the DFT code (20 atoms): 139 s on 16 vCPUs (Intel Xeon 6975P-C)."]}